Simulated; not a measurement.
{"formula": "LiBi2IrO6", "space_group": "P2_1/c", "property": "magnetic ground state among collinear orders", "method": {"name": "r²SCAN", "program": "The DFT code, and the DFT code for spin–orbit coupling, in r²SCAN's locally collinear form", "known_error": "On insulators without a U in our tests, it told rightly whether a magnet has a net moment or is an antiferromagnet in 124 of 135, missed measured ordered moments by 0.4 μB on average, and gave an order to 9 of 22 that really have none. Its competing phases and elements may have used any of our builds. Put on one zero, their energies agreed within 0.13 meV per atom in nine of ten, but about one magnetic run in fifty ended in another state."}, "notes": ["The moments are spins alone, and a site's is that within a sphere whose radius is about 0.4 of its atom's shortest bond. That holds only a third to three quarters of a 4d or 5d ion's spin.", "A label such as O3 counts that element's sites, in the structure's order.", "The values with spin–orbit coupling rest on a further run, with no atom moved and the spins started along c. All the others leave it out.", "The magnetic orders were compared without spin–orbit coupling, which is strong on Ir, and can change which is lowest."], "caution": "Some of these results are doubtful; see the notes after them.", "structure": {"cell": {"a": 5.474, "b": 5.923, "c": 9.428, "beta": 124.17}, "sites": [["Li", "2a", 0, 0, 0], ["Bi", "4e", 0.2258, 0.0766, 0.7279], ["Ir", "2d", 0.5, 0, 0.5], ["O", "4e", 0.1545, 0.0456, 0.2574], ["O", "4e", 0.2046, 0.668, 0.0232], ["O", "4e", 0.3812, 0.2354, 0.0622]], "relaxed_in": "r²SCAN", "starting_structure": "a guess, made by putting other elements into another crystal's structure, and relaxing or resizing it with learned potentials"}, "values": {"magnetic_order": "antiferromagnetic", "kind_of_order_is_decided_in_this_method": true, "net_moment_μB_per_formula_unit": 0.0, "site_moments_μB": {"Ir": [0.69, -0.69], "O3": [0.23, -0.23]}, "with_spin_orbit": {"sizes_of_spin_moments_μB": {"Ir": 0.63, "O": {"from": 0.02, "to": 0.22}}}, "without_it_on_the_same_k_points": {"sizes_of_spin_moments_μB": {"Ir": 0.7, "O": {"from": 0.03, "to": 0.23}}}, "list_of_orders": [{"order": "the ground state's order (spins opposed in all of the Ir–Ir pairs at 5.47 Å, all at 5.58 Å and none at 5.92 Å)", "energy_meV_per_magnetic_atom": -60}, {"order": "spins opposed in none of the Ir–Ir pairs at 5.47 Å, all at 5.58 Å and none at 5.92 Å", "energy_meV_per_magnetic_atom": -57}, {"order": "spins opposed in all of the Ir–Ir pairs at 5.47 Å, half at 5.58 Å and all at 5.92 Å", "energy_meV_per_magnetic_atom": -34}, {"order": "spins opposed in none of the Ir–Ir pairs at 5.47 Å, half at 5.58 Å and all at 5.92 Å", "energy_meV_per_magnetic_atom": -34}, {"order": "parallel spins", "energy_meV_per_magnetic_atom": 0}]}, "ground_state": {"method": "r²SCAN", "program": "The DFT code, and the DFT code for spin–orbit coupling, in r²SCAN's locally collinear form", "energy_above_hull_meV_per_atom": 7}, "notes_on_the_results": {"notes": ["By their coarse meshes of k-points, the list's energies can be several meV off.", "Spins are opposed in all of the Ir–Ir pairs at 5.47 Å and in all at 5.57 Å. The spins form alternating (1 0 −2) layers, 4.4 Å apart.", "This is the lowest state found from nine collinear starts. The list's distances and energies, per Ir, are from rougher runs with fewer k-points, on the structure relaxed from parallel spins. With the two compared states relaxed and with the full k-points, this state lies 63 meV per Ir below parallel spins. The list leaves out further states, from −32 up. In the list, the state at 0 is a metal.", "Without a U, the gap in r²SCAN of a compound with moments on an open d shell can be several times too narrow.", "The two runs' gaps are 0.41 eV with the coupling and 0.44 eV without it. The gap with the coupling is given as it stands, so its difference from the ground state's own gap includes the change of PAW data. The spins' common axis was held where it started, and another may be lower in energy.", "With spin–orbit coupling, Ir's spin density can point many ways within each atom, and r²SCAN has no unique form for that. The run with it takes the locally collinear form, which follows the spin's direction at each point. The gap and Ir's spin can depend strongly on that choice, and on the code. The projected form, which is the DFT code's default and takes only the spin along one axis, tends to give narrower gaps, and the multicollinear form wider ones. None is known to be the most accurate.", "The integral of the spin density's size, whatever its direction, is 1.67 μB per formula unit with the coupling and 1.81 without it."]}}